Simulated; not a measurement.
{"formula": "Ca2BeGe2O7", "space_group": "P-42_1m", "property": "orbital make-up of the electronic states", "method": {"name": "r²SCAN, with Löwdin's projections of the states", "program": "our DFT code", "known_error": "In our tests on 61 crystals, our DFT code and VASP agreed within 0.05 eV on a centre and 1 point on a share nine times in ten, but another choice of orbitals often changes a share by 10 to 60% of itself, and typically moves a centre by 0.1 eV, or by 0.3 for an early metal's d and 0.7 for a metal's p."}, "notes": ["Our DFT code projects the states on free atoms' orbitals, made orthogonal by Löwdin's method, and our own script averages over energy, so counts and shares are approximate.", "A shell's centre is the mean energy of the middle 80% of its filled states, over all its element's atoms, and its marks are the means around their 10% and 90% points. Its count includes its share of the bonds, so a formally empty shell has one too.", "What a shell has below the lowest energy that is counted, as in the 2s bands of N, O and F, is left out, so its count can be short.", "Energies are from the valence-band top, and states are counted down to −12 eV, or −17 for Ge 4s. A shell may have gaps between its marks, so its centre is a mean and needn't be a level. Weight in a distant band can pull a mark far out, and the centre too.", "The shares of the highest filled and the lowest empty state are means over any states that are degenerate with them. Those within 0.3 eV can differ, since a flatter band nearby can outweigh that state.", "The empty d shell of Ca is projected on for the shares, and not for the counts.", "The d shell of Ca is wide enough to take in part of the neighbours' states, so its weight in the filled states can be too high.", "The remaining notes are on the crystal's structure and ground state.", "The gap in r²SCAN is typically 20 to 30% too narrow, by our tests."], "caution": "Some of these results are doubtful; see the notes after them.", "structure": {"cell": {"a": 7.56, "c": 5.15}, "sites": [["Ca", "4e", 0.163, 0.663, 0.4832], ["Be", "2a", 0, 0, 0], ["Ge", "4e", 0.3481, 0.8481, 0.0294], ["O", "2c", 0, 0.5, 0.8199], ["O", "4e", 0.3605, 0.8605, 0.6953], ["O", "8f", 0.0913, 0.1516, 0.8152]], "relaxed_in": "r²SCAN", "starting_structure": "a guess, made by putting other elements into another crystal's structure, and relaxing or resizing it with learned potentials"}, "values": {"filled_shells": {"Ge 4s": {"electrons_per_atom": 0.6, "centre_eV": -6.55, "lower_mark_eV": -7.6, "upper_mark_eV": -4.7}, "Ge 4p": {"electrons_per_atom": 1.0, "centre_eV": -3.63, "lower_mark_eV": -5.0, "upper_mark_eV": -1.9}, "O 2p": {"electrons_per_atom": 5.1, "centre_eV": -1.96, "lower_mark_eV": -4.8, "upper_mark_eV": -0.4}}, "shares_within_0.3_eV_of_the_valence_band_top_percent": {"O 2p": 96, "Ca 3d": 2, "the rest": 2}, "shares_within_0.3_eV_of_the_conduction_band_bottom_percent": {"O 2p": 15, "Ge 4s": 15, "Ca 3d": 2, "Ge 4p": 1, "the rest": 66}, "shares_of_the_highest_filled_state_percent": {"O 2p": 97, "Ca 3d": 1, "the rest": 1}, "shares_of_the_lowest_empty_state_percent": {"Ge 4s": 15, "O 2p": 13, "Ca 3d": 1, "Ge 4p": 1, "the rest": 70}}, "ground_state": {"method": "r²SCAN", "program": "our DFT code", "energy_above_hull_meV_per_atom": 0, "magnetic_order": "none"}, "notes_on_the_results": {"notes": ["The rest of the states lies in shells that aren't named, such as most elements' outer s, or in no orbital, as between the atoms. At the conduction-band bottom it is so large that the named shells are a poor description. Most metals' empty p shells aren't projected on, so their neighbours' counts and shares take in part of that weight."]}, "run_times": {"this_property": ["Our DFT code, r²SCAN single point with density of states, 2 runs (24 atoms, 80 k-points, 704-point k-mesh for the density of states): 48 to 59 s each on 16 vCPUs (Intel Xeon).", "Of these, the runs added for the analysis of the shells (methods run: r²SCAN) used 13 vCPU-minutes.", "Of these, the runs added for the analysis of the band edges (methods run: r²SCAN) used 16 vCPU-minutes.", "A calculation may also rest on runs that weren't added for it."]}}